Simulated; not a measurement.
{"material": "I4₁/amd HfSiO₄(101) on Pa-3 RuTe₂(110)", "family": "junctions of semiconductors and insulators", "design": {"substrate": "RuTe2", "film": "HfSiO4", "fit": 1}, "method": "One abrupt interface between two stoichiometric slabs in vacuum, at 0 K, with the film strained to the substrate. Indices are on the axes of each space group's standard setting. Each crystal was relaxed beforehand in r²SCAN+rVV10 in VASP. The learned potential PET-MAD ranked its faces and endings, and with D3 chose the arrangement, and but for magnetic metals and some other magnets set the film's thinning and inner displacements and each slab's far face, which DFT holds as they are. r²SCAN+rVV10 in our DFT code (PAW, 480 eV, dipole correction) relaxed up to 6 Å on each side of the interface, and the same atoms of each slab alone, for up to three pairs of endings. The values are those of the pair with the highest work of separation less the cost of its two cuts, which is the potential's less what the bare slabs gain in DFT. Band edges are those of the unstrained bulk crystals in HSE06, plus any spin–orbit shift from r²SCAN in VASP, lined up by the atoms' potentials in each slab's middle, and followed to the interface along any field there.", "check_against_measurements": {"summary": "The valence offsets were compared with published measurements on 103 pairs, whatever face was measured, and the conduction offsets on 40, many of them derived from measured gaps. They were 0.91 and 0.93 eV off (root mean square). Half of the valence offsets were within 0.38 eV, but 19 missed by over 1 eV, and the worst by 3.9 eV. Sorted afterwards, those with a face that is said to be made neutral by a partly filled plane, or with a warning of a field, did no better than predicting no change, and those with a gap of over 6 eV were about 1.2 eV off. The work and the dipole are unchecked. About a fifth of the library was added after this comparison: most of its magnets, ordered alloys and semimetals, every crystal of over 24 atoms, and those with Pr, Nd or a noble gas.", "properties": {"valence offset": {"bar": "missed, with a mean error in a change of 0.92 eV, against a bar of 0.35 and 1.76 for predicting no change", "least_change_taken_as_resolved": "0.95 eV"}, "conduction offset": {"bar": "missed, with a mean error in a change of 0.70 eV, against a bar of 0.35 and 1.42 for predicting no change", "least_change_taken_as_resolved": "0.95 eV"}}}, "warnings": ["Nothing tests how far the two crystals would react in time, or whether this interface could be grown. Other faces, endings or oxygen contents can give very different values."], "caution": "Some of these results are doubtful; see the notes after them.", "substrate": {"formula": "RuTe2", "space_group": "Pa-3", "lattice_lengths_A": [6.417, 6.417, 6.417], "face": "(110)", "cells_in_the_ending": 1, "outer_planes_before_relaxing": "Te, Ru₂Te₂ at 1.1 Å, Te₂ at 2.3 Å (the cut goes through a plane of Te₂, and leaves it partly filled, with Te)", "on_the_relaxed_bare_face": "each element's outermost atom lies at a depth of 0.0 Å for Te and 1.2 Å for Ru", "hse06_gap_eV": 0.7, "r2scan_rvv10_gap_without_spin_orbit_coupling_eV": 0.26, "spin_orbit_coupling_included": true, "bare_ionisation_energy_eV": 5.59, "bare_electron_affinity_eV": 4.89}, "film": {"formula": "HfSiO4", "space_group": "I4_1/amd", "lattice_lengths_A": [6.557, 6.557, 5.963], "face": "(101)", "cells_in_the_ending": 1, "outer_planes_before_relaxing": "Hf, O₃ at 0.4 Å, SiO at 1.1 Å, SiO at 2.2 Å", "on_the_relaxed_bare_face": "each element's outermost atom lies at a depth of 0.0 Å for O, 0.2 Å for Hf and 0.8 Å for Si", "note": "The lattice lengths are the unstrained crystal's, and the bare levels the strained film's.", "hse06_gap_eV": 7.29, "r2scan_rvv10_gap_without_spin_orbit_coupling_eV": 6.06, "spin_orbit_coupling_included": true, "bare_ionisation_energy_eV": 7.49, "bare_electron_affinity_eV": 0.2}, "fit": "2 cells of HfSiO₄(101) on 1 of RuTe₂(110), with [010] along [001], in 58.2 Å² and 180 atoms; the film is strained by +2.4% and −2.1% in the plane and −0.3% along its normal", "values": {"valence_offset_eV": -2.56, "conduction_offset_eV": 4.03, "work_of_separation_J_per_m2": 0.66, "shortest_distance_across_A": 2.17, "interface_dipole_eV": -0.65, "alignment": "straddling (type I), with the lower conduction edge in RuTe₂ and the higher valence edge in RuTe₂"}, "standard_errors": {}, "definitions": {"valence_offset_eV": "The film's valence edge less the substrate's.", "conduction_offset_eV": "The film's conduction edge less the substrate's.", "work_of_separation_J_per_m2": "The energy to part the interface into two relaxed slabs, with the film still strained.", "shortest_distance_across_A": "The shortest distance between an atom of the substrate and one of the film.", "interface_dipole_eV": "How far joining raises the film's levels against the substrate's, from where a common vacuum level puts them."}, "search": ["the learned potential PET-MAD, with D3's dispersion, relaxed 32 placings, and has a work of separation of 0.72 J/m² for this one", "RuTe₂ ends, before relaxing and in one cell of its face, in Te, Ru₂Te₂ at 1.1 Å, Te₂ at 2.3 Å (the cut goes through a plane of Te₂, and leaves it partly filled, with Te)", "HfSiO₄ ends, before relaxing and in one cell of its face, in Hf, O₃ at 0.4 Å, SiO at 1.1 Å, SiO at 2.2 Å"], "other_endings": [], "bonding": "shortest distance across 2.17 Å (O–Te, the film's atom first); contacts within 1.17 times their covalent radii and 0.7 Å of both atoms' shortest: O–Te 1.7 per nm² at 2.17 Å, O–Ru 1.7 per nm² at 2.48 Å, Hf–Ru 1.7 per nm² at 2.74 Å, Hf–Te 1.7 per nm² at 3.27 Å", "structure": {"cell_A": [[6.417, 0.0, 0.0], [0.0, 9.075, 0.0], [0.0, 0.0, 57.6]], "symbols": "Te Ru Ru Te Te Te Te Ru Ru Te Te Te Te Ru Ru Te Te Te Te Ru Ru Te Te Te Te Ru Ru Te Te Te Te Ru Ru Te Te Te Te Ru Ru Te Te Te Te Ru Ru Te Te Te Te Ru Ru Te Te Te Te Ru Ru Te Te Te Hf O O O O Si Si O O O O Hf Hf O O O O Si Si O O O O Hf Hf O O O O Si Si O O O O Hf Hf O O O O Si Si O O O O Hf Hf O O O O Si Si O O O O Hf Hf O O O O Si Si O O O O Hf Hf O O O O Si Si O O O O Hf Hf O O O O Si Si O O O O Hf Hf O O O O Si Si O O O O Hf Hf O O O O Si Si O O O O Hf", "substrate_atoms": 60, "positions_from_the_learned_potential_A": [[2.89, 9.02, 6.6], [3.2, 2.18, 7.87], [3.14, 6.89, 7.93], [5.7, 1.11, 7.65], [0.91, 3.41, 7.7], [4.08, 4.56, 8.74], [0.74, 6.81, 8.77], [6.41, 9.07, 9.98], [0.02, 4.54, 9.98], [2.37, 1.15, 10.02], [4.03, 7.93, 10.04], [5.6, 2.28, 11.08], [2.41, 4.55, 11.1], [3.21, 6.81, 12.25], [3.21, 2.27, 12.25], [5.6, 5.66, 12.25], [0.81, 7.96, 12.25], [4.02, 0.0, 13.37], [0.81, 2.27, 13.4], [0.0, 4.54, 14.52], [0.0, 0.0, 14.52], [2.39, 5.69, 14.52], [4.02, 3.39, 14.52], [5.6, 6.81, 15.64], [2.39, 0.0, 15.67], [3.21, 2.27, 16.79], [3.21, 6.81, 16.79], [5.6, 1.12, 16.79], [0.81, 3.42, 16.79], [4.02, 4.54, 17.9], [0.81, 6.81, 17.94], [0.0, 0.0, 19.06], [0.0, 4.54, 19.06], [2.39, 1.15, 19.06], [4.02, 7.92, 19.06], [5.6, 2.27, 20.17], [2.39, 4.54, 20.21], [3.21, 6.81, 21.32], [3.21, 2.27, 21.32], [5.6, 5.66, 21.32], [0.81, 7.96, 21.32], [4.02, 0.0, 22.44], [0.81, 2.27, 22.48], [0.0, 4.55, 23.58], [0.0, 9.07, 23.58], [2.39, 5.69, 23.6], [4.01, 3.42, 23.59], [5.62, 6.78, 24.75], [2.39, 9.06, 24.75], [3.19, 2.29, 25.82], [3.23, 6.79, 25.85], [5.56, 1.19, 25.74], [0.8, 3.48, 25.89], [3.93, 4.52, 27.24], [0.87, 6.76, 27.11], [0.04, 0.03, 27.88], [6.4, 4.4, 28.15], [2.42, 1.1, 28.01], [4.11, 7.94, 28.04], [5.65, 2.16, 29.0], [0.22, 5.4, 50.79], [2.16, 5.11, 51.0], [4.7, 5.11, 51.0], [0.22, 3.35, 50.53], [0.22, 7.36, 50.16], [0.22, 9.03, 50.24], [0.22, 3.43, 48.96], [0.22, 5.1, 48.78], [0.22, 0.14, 48.57], [1.41, 2.72, 48.14], [5.44, 2.71, 48.15], [0.22, 7.03, 47.83], [0.22, 1.4, 46.81], [5.44, 5.68, 46.44], [1.41, 5.67, 46.43], [0.21, 8.26, 46.18], [0.19, 3.28, 45.68], [0.22, 4.9, 45.66], [0.22, 8.47, 44.57], [0.24, 1.02, 44.55], [0.22, 5.11, 44.05], [4.6, 3.19, 43.75], [2.23, 3.17, 43.78], [0.21, 2.87, 43.45], [0.22, 6.4, 42.38], [5.45, 1.54, 42.09], [1.41, 1.57, 42.06], [0.21, 4.16, 41.78], [0.19, 8.25, 41.28], [0.22, 0.8, 41.26], [0.22, 4.36, 40.18], [0.24, 5.99, 40.16], [0.22, 1.0, 39.66], [1.4, 3.62, 39.35], [5.44, 3.6, 39.38], [0.21, 7.84, 39.06], [0.22, 2.29, 37.98], [5.45, 6.51, 37.69], [1.41, 6.53, 37.66], [0.21, 0.05, 37.38], [0.19, 4.14, 36.88], [0.22, 5.76, 36.86], [0.22, 0.26, 35.78], [0.24, 1.88, 35.76], [0.21, 5.94, 35.24], [4.61, 4.03, 34.98], [2.22, 4.05, 34.98], [0.21, 3.73, 34.64], [0.23, 7.23, 33.6], [5.42, 2.43, 33.26], [1.39, 2.45, 33.25], [0.23, 4.95, 32.83], [0.25, 0.06, 32.62], [0.2, 1.67, 32.48], [0.27, 5.18, 31.21], [0.3, 6.82, 31.29], [0.23, 1.84, 30.86], [1.44, 4.5, 30.3], [5.42, 4.71, 30.31], [0.23, 8.66, 30.51], [3.43, 0.87, 50.79], [5.37, 0.57, 51.0], [1.49, 0.57, 51.0], [3.43, 7.89, 50.53], [3.42, 2.82, 50.16], [3.43, 4.49, 50.24], [3.42, 7.97, 48.96], [3.42, 0.56, 48.78], [3.43, 4.68, 48.57], [4.62, 7.25, 48.14], [2.23, 7.25, 48.15], [3.43, 2.5, 47.83], [3.43, 5.94, 46.81], [2.24, 1.14, 46.44], [4.62, 1.13, 46.43], [3.42, 3.73, 46.18], [3.4, 7.82, 45.68], [3.43, 0.37, 45.66], [3.42, 3.93, 44.57], [3.45, 5.56, 44.55], [3.43, 0.57, 44.05], [1.4, 7.73, 43.75], [5.44, 7.7, 43.78], [3.42, 7.41, 43.45], [3.43, 1.86, 42.38], [2.25, 6.08, 42.09], [4.61, 6.1, 42.06], [3.42, 8.69, 41.78], [3.4, 3.71, 41.28], [3.43, 5.33, 41.26], [3.42, 8.9, 40.18], [3.45, 1.45, 40.16], [3.43, 5.54, 39.66], [4.6, 8.16, 39.35], [2.23, 8.13, 39.38], [3.42, 3.3, 39.06], [3.43, 6.83, 37.98], [2.25, 1.97, 37.69], [4.61, 2.0, 37.66], [3.42, 4.59, 37.38], [3.4, 8.68, 36.88], [3.43, 1.23, 36.86], [3.42, 4.79, 35.78], [3.45, 6.42, 35.76], [3.42, 1.44, 35.27], [1.4, 8.54, 35.0], [5.44, 8.56, 34.99], [3.42, 8.27, 34.67], [3.41, 2.69, 33.61], [2.24, 6.95, 33.28], [4.63, 6.97, 33.22], [3.38, 0.53, 33.03], [3.45, 4.57, 32.56], [3.43, 6.22, 32.44], [3.41, 0.66, 31.4], [3.4, 2.33, 31.34], [3.36, 6.27, 30.85], [4.72, 9.06, 30.81], [2.17, 9.04, 30.71], [3.43, 4.25, 30.47]], "relaxed_positions_A": [[2.89, 9.02, 6.6], [3.2, 2.18, 7.87], [3.14, 6.89, 7.93], [5.7, 1.11, 7.65], [0.91, 3.41, 7.7], [4.08, 4.56, 8.74], [0.74, 6.81, 8.77], [6.41, 9.07, 9.98], [0.02, 4.54, 9.98], [2.37, 1.15, 10.02], [4.03, 7.93, 10.04], [5.6, 2.28, 11.08], [2.41, 4.55, 11.1], [3.21, 6.81, 12.25], [3.21, 2.27, 12.25], [5.6, 5.66, 12.25], [0.81, 7.96, 12.25], [4.02, 0.0, 13.37], [0.81, 2.27, 13.4], [0.0, 4.54, 14.52], [0.0, 0.0, 14.52], [2.39, 5.69, 14.52], [4.02, 3.39, 14.52], [5.6, 6.81, 15.64], [2.39, 0.0, 15.67], [3.21, 2.27, 16.79], [3.21, 6.81, 16.79], [5.6, 1.12, 16.79], [0.81, 3.42, 16.79], [4.02, 4.54, 17.9], [0.81, 6.81, 17.94], [0.0, 0.0, 19.06], [0.0, 4.54, 19.06], [2.39, 1.15, 19.06], [4.02, 7.92, 19.06], [5.6, 2.27, 20.17], [2.39, 4.54, 20.21], [3.21, 6.81, 21.32], [3.21, 2.27, 21.32], [5.6, 5.66, 21.32], [0.81, 7.96, 21.32], [4.02, 0.0, 22.44], [0.81, 2.27, 22.48], [0.0, 4.56, 23.59], [0.01, 9.06, 23.62], [2.4, 5.7, 23.6], [4.02, 3.43, 23.58], [5.63, 6.77, 24.76], [2.4, 9.06, 24.76], [3.18, 2.28, 25.82], [3.27, 6.8, 25.88], [5.52, 1.21, 25.73], [0.81, 3.47, 25.86], [3.95, 4.5, 27.23], [0.93, 6.71, 27.12], [0.12, 0.03, 27.78], [6.45, 4.38, 28.15], [2.49, 1.17, 28.08], [4.19, 7.94, 28.01], [5.69, 2.15, 28.93], [0.21, 5.4, 50.77], [2.15, 5.1, 50.98], [4.69, 5.1, 50.98], [0.21, 3.35, 50.51], [0.2, 7.35, 50.14], [0.21, 9.02, 50.22], [0.2, 3.43, 48.94], [0.21, 5.09, 48.77], [0.21, 0.14, 48.55], [1.4, 2.71, 48.13], [5.43, 2.7, 48.13], [0.21, 7.03, 47.81], [0.21, 1.4, 46.79], [5.43, 5.67, 46.42], [1.4, 5.66, 46.42], [0.2, 8.26, 46.16], [0.18, 3.27, 45.66], [0.21, 4.9, 45.64], [0.2, 8.46, 44.56], [0.23, 1.01, 44.54], [0.21, 5.1, 44.04], [4.59, 3.18, 43.73], [2.22, 3.16, 43.76], [0.2, 2.86, 43.44], [0.21, 6.39, 42.36], [5.44, 1.53, 42.07], [1.4, 1.56, 42.04], [0.2, 4.15, 41.76], [0.18, 8.24, 41.26], [0.21, 0.79, 41.24], [0.2, 4.36, 40.16], [0.23, 5.98, 40.14], [0.21, 1.0, 39.64], [1.38, 3.61, 39.33], [5.43, 3.59, 39.36], [0.2, 7.83, 39.04], [0.21, 2.28, 37.96], [5.44, 6.5, 37.67], [1.4, 6.53, 37.64], [0.2, 0.04, 37.37], [0.18, 4.13, 36.87], [0.21, 5.76, 36.85], [0.2, 0.25, 35.76], [0.23, 1.87, 35.74], [0.2, 5.95, 35.23], [4.6, 4.02, 34.96], [2.21, 4.03, 34.97], [0.2, 3.73, 34.61], [0.21, 7.23, 33.58], [5.42, 2.42, 33.23], [1.38, 2.43, 33.25], [0.24, 4.96, 32.83], [0.22, 0.04, 32.6], [0.2, 1.67, 32.45], [0.24, 5.17, 31.2], [0.25, 6.81, 31.25], [0.27, 1.83, 30.83], [1.41, 4.51, 30.28], [5.39, 4.63, 30.37], [0.23, 8.66, 30.48], [3.42, 0.86, 50.77], [5.36, 0.57, 50.98], [1.48, 0.56, 50.98], [3.42, 7.88, 50.51], [3.41, 2.82, 50.14], [3.42, 4.49, 50.22], [3.41, 7.96, 48.94], [3.41, 0.55, 48.77], [3.42, 4.67, 48.55], [4.61, 7.25, 48.13], [2.22, 7.24, 48.13], [3.41, 2.49, 47.81], [3.42, 5.94, 46.79], [2.22, 1.13, 46.42], [4.61, 1.12, 46.42], [3.41, 3.72, 46.16], [3.39, 7.81, 45.66], [3.42, 0.36, 45.64], [3.41, 3.93, 44.56], [3.44, 5.55, 44.54], [3.42, 0.57, 44.04], [1.38, 7.72, 43.73], [5.43, 7.7, 43.76], [3.41, 7.4, 43.44], [3.42, 1.85, 42.36], [2.23, 6.07, 42.07], [4.6, 6.1, 42.04], [3.41, 8.69, 41.76], [3.39, 3.7, 41.26], [3.42, 5.33, 41.24], [3.41, 8.89, 40.16], [3.44, 1.44, 40.14], [3.42, 5.53, 39.64], [4.59, 8.15, 39.33], [2.22, 8.13, 39.36], [3.41, 3.29, 39.04], [3.42, 6.82, 37.96], [2.23, 1.96, 37.67], [4.6, 1.99, 37.64], [3.41, 4.58, 37.37], [3.39, 8.67, 36.87], [3.42, 1.22, 36.85], [3.41, 4.79, 35.76], [3.44, 6.41, 35.74], [3.41, 1.43, 35.26], [1.39, 8.54, 34.98], [5.43, 8.55, 34.98], [3.41, 8.26, 34.64], [3.4, 2.69, 33.59], [2.23, 6.95, 33.26], [4.62, 6.95, 33.21], [3.39, 0.51, 33.01], [3.41, 4.55, 32.55], [3.41, 6.2, 32.42], [3.4, 0.66, 31.38], [3.38, 2.33, 31.34], [3.34, 6.25, 30.83], [4.72, 9.1, 30.76], [2.15, 9.0, 30.71], [3.4, 4.23, 30.44]], "largest_force_eV_per_A": 0.016}, "notes_on_the_results": {"warnings": ["Alone, the slab of RuTe₂ has states deep in its gap, as a face that isn't fully reconstructed does. Its bare levels, the dipole and the work may therefore be far from a real surface's, and so may the line-up where the crystals hardly bond.", "The joined cell has next to no gap in r²SCAN, so the offsets depend on how the states there are filled."]}, "run_times": ["structure search with the learned potential PET-MAD and D3 (180 atoms): 665 s on 16 vCPUs (AMD EPYC).", "r²SCAN+rVV10 potentials and edges of a bulk crystal in our DFT code, 2 runs (12 atoms): 7 to 9 s each on 16 vCPUs (AMD EPYC).", "HSE06 band edges of a bulk crystal in our DFT code, 2 runs (12 atoms): 16 to 29 s each on 16 vCPUs (Intel Xeon).", "r²SCAN+rVV10 relaxation of a slab in our DFT code, 3 runs (60 to 180 atoms): 149 to 2,153 s each on 16 vCPUs (Intel Xeon).", "r²SCAN+rVV10 single point of a slab in our DFT code, 3 runs (60 to 180 atoms): 75 to 561 s each on 16 vCPUs (Intel Xeon)."]}